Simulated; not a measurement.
{"property": "energy of slip along a plane", "host": "NiSi2", "host_structure": "fluorite-type", "slip": "slip by 1/2[1 1 0] on (0 0 1)", "series": ["The slip by 1/2[1 1 0] on (0 0 1) in fluorite-type crystals", "Slip in fluorite-type NiSi2"], "definition": "It's the generalised stacking-fault energy: the excess over the perfect crystal, for each unit of area, as the crystal above a plane slips on that below. Its highest value is the unstable fault energy, and isn't a dislocation's Peierls barrier. On the straight path the atoms and the cell relax only along the normal. Its second half mirrors its first. On the free path they also relax sideways, at right angles to the vector. No atom relaxes along the vector, and the plane keeps its smallest cell, so a lower route may exist. Where the plane has unlike gaps between its layers of atoms, the curve is for one of them, which the structure shows.", "method": "r²SCAN, with plane waves and PAW, in a leaning periodic cell of 24 atoms with no vacuum, and one slip plane in its 22 Å. The learned potential PET-MAD mapped 143 shifts, up to 1.3 Å to either side of the straight path. Its lowest route gave the free path's starts. The plane waves faded out smoothly about a cutoff of 480 eV, with Gaussian smearing of 0.2 eV, and energies are taken to zero width. It was relaxed on 9×9×1 (generalised) k-points, and its energy is on 15×15×2 (generalised). The DFT code's search for lower electronic states ran on each final structure, and included magnetic ones. PBEsol, RPBE and LDA repeated the highest points as single points on r²SCAN's structures, at 360, 360 and 360 eV. The structures were scaled by 1.001 for PBEsol, 1.017 for RPBE and 0.993 for LDA, which brings the pure host to that functional's own volume. There is no spin–orbit coupling, and no vibration or temperature. Neighbours are listed out to 2.85 Å, or to 1.22 times the nearest one's distance if that is more.", "known_errors": "The energy of slip hasn't been checked against measurements. Cells half as long again moved six curves' tops by 0.3% on average. A search on a wider grid, with about four times the points, found no lower unbroken path for any of 20 curves drawn at random.", "geometry_r2SCAN": {"vector_in_the_printed_cells_ang": [0.0, 3.809, 0.0], "its_length_ang": 3.809, "gap_between_the_atomic_planes_ang": 1.347}, "straight_path": {"highest_energy_mJ_per_m2": {"r2SCAN": 1911, "PBEsol": 1925, "RPBE": 1650, "LDA": 1952}, "agreement": "The methods agree on the sign. They span 302, or 16% of their mean size.", "its_share_of_the_vector": 0.5, "steepest_slope_r2SCAN_GPa": 18.65, "curve_r2SCAN": {"share_of_the_vector": [0.071, 0.143, 0.214, 0.286, 0.357, 0.429, 0.5], "energy_mJ_per_m2": [240, 726, 1201, 1571, 1794, 1893, 1911], "restoring_stress_GPa": [15.54, 18.3, 16.24, 10.97, 5.83, 1.72, 0.0], "expansion_along_the_normal_ang": [0.06, 0.18, 0.3, 0.47, 0.64, 0.78, 0.79], "shortest_distance_across_the_plane_ang": ["Ni–Si 2.19", "Ni–Si 2.15", "Ni–Si 2.16", "Ni–Si 2.20", "Ni–Si 2.24", "Ni–Si 2.28", "Ni–Si 2.28"]}, "at_the_highest_point_r2SCAN": {"on_the_coarser_mesh_mJ_per_m2": 1880, "nearest_inequivalent_atoms": [{"element": "Si", "height_ang": -2.33, "neighbours_ang": "2 Ni at 2.246, 2 Ni at 2.379, 5 Si at 2.693", "bader_charge_e": 0.58}, {"element": "Si", "height_ang": -2.32, "neighbours_ang": "2 Ni at 2.240, 2 Ni at 2.386, 4 Si at 2.693, 1 Si at 2.704", "bader_charge_e": 0.59}, {"element": "Ni", "height_ang": -1.14, "neighbours_ang": "2 Si at 2.240, 2 Si at 2.246, 1 Si at 2.281", "bader_charge_e": -0.73}, {"element": "Si", "height_ang": 1.14, "neighbours_ang": "1 Ni at 2.281, 2 Ni at 2.421, 4 Si at 2.694, 1 Si at 2.781", "bader_charge_e": 0.19}, {"element": "Si", "height_ang": 1.2, "neighbours_ang": "2 Ni at 2.385, 4 Si at 2.694, 1 Si at 2.713", "bader_charge_e": 0.19}, {"element": "Ni", "height_ang": 2.64, "neighbours_ang": "2 Si at 2.293, 2 Si at 2.298, 2 Si at 2.385, 2 Si at 2.421", "bader_charge_e": -0.89}], "cell_ang": [[3.809, 0.0, 0.0], [0.0, 3.809, 0.0], [0.0, -1.904, 22.331]], "atoms_ang": ["Si 0.000 1.904 0.686", "Si 1.904 0.000 0.686", "Ni 1.904 1.904 2.019", "Si 1.904 0.000 3.368", "Si 0.000 1.904 3.366", "Ni 0.000 0.000 4.681", "Si 0.000 1.904 6.041", "Si 1.904 0.000 6.042", "Ni 1.904 1.904 7.307", "Si 1.904 0.000 8.745", "Si 0.000 1.904 8.734", "Ni 0.000 0.000 9.925", "Si 0.000 0.000 12.206", "Si 1.904 1.904 12.266", "Ni 1.904 0.000 13.702", "Si 1.904 1.904 14.978", "Si 0.000 0.000 14.988", "Ni 0.000 1.904 16.346", "Si 0.000 0.000 17.657", "Si 1.904 1.904 17.654", "Ni 1.904 0.000 19.001", "Si 1.904 1.904 20.334", "Si 0.000 0.000 20.334", "Ni 0.000 1.904 21.676"]}}, "free_path": "It leapt 0.5 Å sideways between two points, past a ridge that wasn't calculated, so it gives no barrier.", "perfect_crystal_r2SCAN": {"space_group": "Fm-3m (225)", "unstrained_cell_to_which_the_indices_refer": {"a_ang": 5.386, "b_ang": 5.386, "c_ang": 5.386, "alpha": 90.0, "beta": 90.0, "gamma": 90.0}, "bulk_modulus_at_fixed_shape_and_sites_GPa": 162, "atoms": [{"element": "Si", "neighbours_ang": "4 Ni at 2.332, 6 Si at 2.693", "bader_charge_e": 0.49}, {"element": "Ni", "neighbours_ang": "8 Si at 2.332", "bader_charge_e": -0.98}]}, "run_times": ["r²SCAN relaxation of the perfect crystal, in the DFT code (3 atoms): 17 s on 8 vCPUs (AMD EPYC).", "a search of paths of slip on the learned potential PET-MAD (15 atoms): 27 s on 16 vCPUs (Intel Xeon).", "r²SCAN single points of the perfect crystal, in the DFT code (24 atoms): 71 s on 8 vCPUs (AMD EPYC).", "r²SCAN relaxations and single points along a slip, in the DFT code, 4 runs (24 atoms): 206 to 3,170 s each on 16 vCPUs (AMD EPYC).", "PBEsol search for the perfect crystal's volume, in the DFT code (3 atoms): 7 s on 8 vCPUs (AMD EPYC).", "PBEsol single points on r²SCAN's structures, in the DFT code (24 atoms): 114 s on 16 vCPUs (AMD EPYC).", "RPBE search for the perfect crystal's volume, in the DFT code (3 atoms): 8 s on 8 vCPUs (AMD EPYC).", "RPBE single points on r²SCAN's structures, in the DFT code (24 atoms): 119 s on 16 vCPUs (AMD EPYC).", "LDA search for the perfect crystal's volume, in the DFT code (3 atoms): 5 s on 8 vCPUs (AMD EPYC).", "LDA single points on r²SCAN's structures, in the DFT code (24 atoms): 100 s on 16 vCPUs (AMD EPYC)."]}